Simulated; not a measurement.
{"series": "Substitutional W at the basal ⟨a⟩ edge dislocation in hcp elements", "what_changes": "the host", "about": "These values are gathered from the members' own records, and the series may have further members that aren't given here. A pair of members is compared in the methods that have both. The methods disagree on it if two put it in opposite orders, each by more than any stated margin, and it's otherwise too close to tell if one is within that margin. Signs are counted likewise. A percentage is null where the mean size is within the margin. Agreement between methods doesn't show that they're right.", "quantities": [{"quantity": "the binding energy at the best place found, in eV (positive for attraction)", "methods_and_checks": ["Plane-wave PAW DFT, on periodic arrays of dislocations 1 to 4 nm apart. PBEsol relaxed the structures, or RPBE those of Fe, Co and Ni, and the other methods are single points. This kind of calculation narrowly missed its check against measurements. r²SCAN gave 9 of 13 bindings within a factor of 1.5 (median error 18%), while H in Al, N in Fe, O in Ta and Ag in Al were 36 to 70% too weak. Differences between like cases had 13 of 16 signs right, but a median error of 53%, where 50% was allowed. That covers only the hosts Al, Fe, Ni, Cu, Ag, Ta and W."], "members": [{"member": "Co", "note": "Its record lists doubts.", "RPBE": 0.13}, {"member": "Ru"}]}]}